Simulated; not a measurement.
{"material": "R-3m YOF(0001) on P-3m1 MgI₂(0001)", "family": "junctions of semiconductors and insulators", "design": {"substrate": "MgI2", "film": "YOF", "fit": 1}, "method": "One abrupt interface between two stoichiometric slabs in vacuum, at 0 K, with the film strained to the substrate. Indices are on the axes of each space group's standard setting. Each crystal was relaxed beforehand in r²SCAN+rVV10 in VASP. The learned potential PET-MAD ranked its faces and endings, and with D3 chose the arrangement, and but for magnetic metals and some other magnets set the film's thinning and inner displacements and each slab's far face, which DFT holds as they are. r²SCAN+rVV10 in our DFT code (PAW, 480 eV, dipole correction) relaxed up to 6 Å on each side of the interface, and the same atoms of each slab alone, for up to three pairs of endings. The values are those of the pair with the highest work of separation less the cost of its two cuts, which is the potential's less what the bare slabs gain in DFT. Band edges are those of the unstrained bulk crystals in HSE06, plus any spin–orbit shift from r²SCAN in VASP, lined up by the atoms' potentials in each slab's middle, and followed to the interface along any field there.", "check_against_measurements": {"summary": "The valence offsets were compared with published measurements on 103 pairs, whatever face was measured, and the conduction offsets on 40, many of them derived from measured gaps. They were 0.91 and 0.93 eV off (root mean square). Half of the valence offsets were within 0.38 eV, but 19 missed by over 1 eV, and the worst by 3.9 eV. Sorted afterwards, those with a face that is said to be made neutral by a partly filled plane, or with a warning of a field, did no better than predicting no change, and those with a gap of over 6 eV were about 1.2 eV off. The work and the dipole are unchecked. About a fifth of the library was added after this comparison: most of its magnets, ordered alloys and semimetals, every crystal of over 24 atoms, and those with Pr, Nd or a noble gas.", "properties": {"valence offset": {"bar": "missed, with a mean error in a change of 0.92 eV, against a bar of 0.35 and 1.76 for predicting no change", "least_change_taken_as_resolved": "0.95 eV"}, "conduction offset": {"bar": "missed, with a mean error in a change of 0.70 eV, against a bar of 0.35 and 1.42 for predicting no change", "least_change_taken_as_resolved": "0.95 eV"}}}, "known_limit": "Our DFT code often warns that a k-mesh, which is shifted off Γ, lacks the crystal's symmetry. For 107 bulk crystals with that warning, the HSE06 gaps were within 0.1 eV of VASP's. Its effect on the slabs is untested.", "warnings": ["Nothing tests how far the two crystals would react in time, or whether this interface could be grown. Other faces, endings or oxygen contents can give very different values."], "substrate": {"formula": "MgI2", "space_group": "P-3m1", "lattice_lengths_A": [4.155, 4.155, 6.869], "face": "(0001)", "cells_in_the_ending": 1, "outer_planes_before_relaxing": "I, Mg at 1.7 Å", "on_the_relaxed_bare_face": "each element's outermost atom lies at a depth of 0.0 Å for I and 1.7 Å for Mg", "hse06_gap_eV": 4.14, "r2scan_rvv10_gap_without_spin_orbit_coupling_eV": 4.08, "spin_orbit_coupling_included": true, "bare_ionisation_energy_eV": 6.64, "bare_electron_affinity_eV": 2.5}, "film": {"formula": "YOF", "space_group": "R-3m", "lattice_lengths_A": [3.786, 3.786, 18.832], "face": "(0001)", "cells_in_the_ending": 1, "outer_planes_before_relaxing": "F, Y at 1.0 Å, O at 1.6 Å", "on_the_relaxed_bare_face": "each element's outermost atom lies at a depth of 0.0 Å for F, 1.2 Å for Y and 1.8 Å for O", "note": "The lattice lengths are the unstrained crystal's, and the bare levels the strained film's.", "hse06_gap_eV": 6.66, "r2scan_rvv10_gap_without_spin_orbit_coupling_eV": 5.47, "spin_orbit_coupling_included": true, "bare_ionisation_energy_eV": 7.74, "bare_electron_affinity_eV": 1.08}, "fit": "4 cells of YOF(0001) on 3 of MgI₂(0001), with [11-20] along [1-100], in 44.9 Å² and 99 atoms; the film is strained by −5.0% and −5.0% in the plane and +5.4% along its normal", "values": {"valence_offset_eV": -0.97, "conduction_offset_eV": 1.55, "work_of_separation_J_per_m2": 0.2, "shortest_distance_across_A": 3.27, "interface_dipole_eV": 0.14, "alignment": "straddling (type I), with the lower conduction edge in MgI₂ and the higher valence edge in MgI₂"}, "standard_errors": {}, "definitions": {"valence_offset_eV": "The film's valence edge less the substrate's.", "conduction_offset_eV": "The film's conduction edge less the substrate's.", "work_of_separation_J_per_m2": "The energy to part the interface into two relaxed slabs, with the film still strained.", "shortest_distance_across_A": "The shortest distance between an atom of the substrate and one of the film.", "interface_dipole_eV": "How far joining raises the film's levels against the substrate's, from where a common vacuum level puts them."}, "search": ["the learned potential PET-MAD, with D3's dispersion, relaxed 32 placings, and has a work of separation of 0.21 J/m² for this one", "MgI₂ ends, before relaxing and in one cell of its face, in I, Mg at 1.7 Å", "YOF ends, before relaxing and in one cell of its face, in F, Y at 1.0 Å, O at 1.6 Å"], "other_endings": [], "bonding": "shortest distance across 3.27 Å (F–I, the film's atom first); contacts within 1.17 times their covalent radii and 0.7 Å of both atoms' shortest: none", "structure": {"cell_A": [[0.0, 7.197, 0.0], [-6.233, -3.599, 0.0], [0.0, 0.0, 51.84]], "symbols": "I Mg I I Mg I I Mg I I Mg I I Mg I I Mg I I Mg I I Mg I I Mg I F Y O O Y F F Y O O Y F F Y O O Y F F Y O O Y F F Y O O Y F F Y O O Y F F Y O O Y F F Y O O Y F F Y O O Y F F Y O O Y F F Y O O Y F F Y O O Y F", "substrate_atoms": 27, "positions_from_the_learned_potential_A": [[-2.08, 1.2, 6.61], [-4.16, -0.01, 8.26], [-4.16, 2.39, 9.92], [-2.08, 1.2, 13.44], [-4.16, 0.0, 15.11], [-4.16, 2.4, 16.77], [-2.07, 1.19, 20.27], [-4.14, -0.01, 21.95], [-4.14, 2.37, 23.61], [-4.16, 4.79, 6.61], [-0.0, 7.19, 8.26], [-0.0, 2.39, 9.92], [-4.16, -2.4, 13.44], [0.0, 0.0, 15.11], [-0.0, 2.4, 16.77], [-4.14, 4.78, 20.3], [-6.22, 3.58, 21.95], [-6.22, -1.23, 23.6], [-0.0, 4.79, 6.61], [-2.08, 3.59, 8.26], [-2.08, 5.99, 9.92], [-0.0, 4.8, 13.44], [-2.08, 3.6, 15.11], [-2.08, 6.0, 16.77], [-6.22, 1.18, 20.28], [-2.06, 3.57, 21.96], [-2.05, 6.0, 23.59], [-1.4, -0.35, 45.23], [-2.44, 1.44, 44.07], [-3.47, -0.35, 43.43], [-2.44, 1.45, 41.72], [-3.48, 3.24, 41.09], [-1.4, -0.35, 39.95], [-0.36, 1.45, 38.58], [-1.4, -0.35, 37.45], [-2.44, 1.45, 36.82], [-1.4, -0.35, 35.09], [-2.44, 1.44, 34.46], [-3.47, -0.35, 33.34], [-2.44, 1.44, 31.92], [-3.48, 3.24, 30.81], [-1.4, -0.36, 30.16], [-0.36, 1.44, 28.46], [-1.4, -0.36, 27.82], [-2.42, 1.45, 26.64], [-1.4, 3.25, 45.23], [-2.44, 5.04, 44.07], [-3.47, 3.24, 43.43], [-2.44, 5.04, 41.72], [-3.48, -0.35, 41.09], [-1.4, 3.24, 39.95], [-0.36, 5.04, 38.58], [-1.4, 3.24, 37.45], [-2.44, 5.04, 36.82], [-1.4, 3.24, 35.09], [-2.44, 5.04, 34.46], [-3.47, 3.24, 33.34], [-2.44, 5.04, 31.92], [-3.48, -0.35, 30.8], [-1.4, 3.24, 30.16], [-0.36, 5.05, 28.45], [-1.4, 3.24, 27.83], [-2.45, 5.02, 26.66], [-4.51, -2.15, 45.23], [-5.55, -0.36, 44.07], [-0.36, 1.45, 43.43], [-5.55, -0.35, 41.72], [-0.36, 5.04, 41.09], [-4.51, -2.15, 39.95], [-3.47, -0.35, 38.58], [-4.51, -2.15, 37.45], [-5.55, -0.35, 36.82], [-4.51, -2.15, 35.09], [-5.55, -0.35, 34.46], [-0.36, 1.45, 33.34], [-5.55, -0.36, 31.92], [-0.36, 5.04, 30.8], [-4.51, -2.15, 30.16], [-3.47, -0.35, 28.45], [-4.52, -2.15, 27.83], [-5.54, -0.35, 26.66], [-4.51, 1.45, 45.23], [-5.55, 3.24, 44.07], [-0.36, 5.04, 43.43], [-5.55, 3.24, 41.72], [-0.36, 1.45, 41.09], [-4.51, 1.45, 39.95], [-3.47, 3.24, 38.58], [-4.51, 1.44, 37.45], [-5.55, 3.24, 36.82], [-4.51, 1.44, 35.09], [-5.55, 3.24, 34.46], [-0.36, 5.04, 33.34], [-5.55, 3.24, 31.92], [-0.36, 1.44, 30.81], [-4.52, 1.44, 30.16], [-3.48, 3.24, 28.46], [-4.51, 1.45, 27.81], [-5.56, 3.26, 26.64]], "relaxed_positions_A": [[-2.08, 1.2, 6.61], [-4.16, -0.01, 8.26], [-4.16, 2.39, 9.92], [-2.08, 1.2, 13.44], [-4.16, 0.0, 15.11], [-4.16, 2.4, 16.77], [-2.06, 1.19, 20.27], [-4.14, -0.01, 21.94], [-4.14, 2.38, 23.62], [-4.16, 4.79, 6.61], [-0.0, 7.19, 8.26], [-0.0, 2.39, 9.92], [-4.16, -2.4, 13.44], [0.0, 0.0, 15.11], [0.0, 2.4, 16.77], [-4.14, 4.78, 20.29], [-6.22, 3.58, 21.94], [-6.23, -1.23, 23.6], [-0.0, 4.79, 6.61], [-2.08, 3.59, 8.26], [-2.08, 5.99, 9.92], [0.0, 4.8, 13.44], [-2.08, 3.6, 15.11], [-2.08, 6.0, 16.77], [-6.22, 1.18, 20.28], [-2.06, 3.58, 21.95], [-2.05, 6.0, 23.6], [-1.4, -0.35, 45.22], [-2.44, 1.44, 44.06], [-3.48, -0.35, 43.41], [-2.44, 1.44, 41.71], [-3.48, 3.24, 41.08], [-1.4, -0.35, 39.94], [-0.36, 1.44, 38.57], [-1.4, -0.36, 37.44], [-2.44, 1.44, 36.81], [-1.4, -0.35, 35.08], [-2.44, 1.44, 34.45], [-3.48, -0.35, 33.33], [-2.44, 1.44, 31.93], [-3.48, 3.24, 30.8], [-1.4, -0.35, 30.17], [-0.36, 1.44, 28.48], [-1.4, -0.35, 27.82], [-2.43, 1.44, 26.67], [-1.4, 3.25, 45.22], [-2.44, 5.04, 44.06], [-3.48, 3.24, 43.41], [-2.44, 5.04, 41.71], [-3.48, -0.35, 41.08], [-1.4, 3.24, 39.94], [-0.36, 5.04, 38.57], [-1.4, 3.24, 37.44], [-2.44, 5.04, 36.81], [-1.4, 3.24, 35.08], [-2.44, 5.04, 34.45], [-3.48, 3.24, 33.33], [-2.44, 5.04, 31.93], [-3.47, -0.35, 30.8], [-1.4, 3.24, 30.17], [-0.36, 5.05, 28.47], [-1.4, 3.24, 27.83], [-2.45, 5.02, 26.69], [-4.51, -2.15, 45.22], [-5.56, -0.36, 44.06], [-0.36, 1.44, 43.41], [-5.55, -0.35, 41.71], [-0.36, 5.04, 41.08], [-4.51, -2.15, 39.94], [-3.48, -0.35, 38.57], [-4.51, -2.15, 37.44], [-5.55, -0.35, 36.81], [-4.52, -2.15, 35.08], [-5.55, -0.35, 34.45], [-0.36, 1.44, 33.33], [-5.55, -0.36, 31.93], [-0.36, 5.04, 30.8], [-4.51, -2.15, 30.17], [-3.47, -0.35, 28.47], [-4.51, -2.15, 27.84], [-5.54, -0.34, 26.69], [-4.51, 1.45, 45.22], [-5.56, 3.24, 44.06], [-0.36, 5.04, 43.41], [-5.55, 3.24, 41.71], [-0.36, 1.45, 41.08], [-4.51, 1.44, 39.94], [-3.48, 3.24, 38.57], [-4.51, 1.44, 37.44], [-5.55, 3.24, 36.81], [-4.52, 1.44, 35.08], [-5.55, 3.24, 34.45], [-0.36, 5.04, 33.33], [-5.55, 3.24, 31.93], [-0.36, 1.44, 30.8], [-4.51, 1.44, 30.17], [-3.48, 3.24, 28.48], [-4.51, 1.45, 27.82], [-5.56, 3.26, 26.67]], "largest_force_eV_per_A": 0.069}, "notes_on_the_results": {"warnings": ["In the slab of YOF, the elements' potentials have shifted from the bulk's by amounts that differ by 0.50 eV, and their mean places its edges."]}, "run_times": ["structure search with the learned potential PET-MAD and D3 (99 atoms): 156 s on 16 vCPUs (AMD EPYC).", "r²SCAN+rVV10 potentials and edges of a bulk crystal in our DFT code, 2 runs (3 to 6 atoms): 5 to 11 s each on 16 vCPUs (AMD EPYC).", "HSE06 band edges of a bulk crystal in our DFT code, 2 runs (3 to 6 atoms): 6 to 9 s each on 16 vCPUs (AMD EPYC).", "r²SCAN+rVV10 relaxation of a slab in our DFT code, 3 runs (27 to 99 atoms): 24 to 183 s each on 16 vCPUs (AMD EPYC).", "r²SCAN+rVV10 single point of a slab in our DFT code, 3 runs (27 to 99 atoms): 18 to 148 s each on 16 vCPUs (AMD EPYC)."]}